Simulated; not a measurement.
{"series": "Reactions of SnCl4 in the gas: abstraction at Sn–Cl", "what_changes": "the other molecule", "about": "These values are gathered from the members' own records, and the series may have further members that aren't given here. A pair of members is compared in the methods that have both. The methods disagree on it if two put it in opposite orders, each by more than any stated margin, and it's otherwise too close to tell if one is within that margin. Signs are counted likewise. A percentage is null where the mean size is within the margin. Agreement between methods doesn't show that they're right.", "quantities": [{"quantity": "the reaction's enthalpy at 298 K, in kJ/mol", "methods_and_checks": ["Single points in def2-TZVPD in PySCF, on ωB97X-D3(BJ) structures (or in a few cases ωB97X-V's) that the learned potential OrbMol-v2 proposed, with harmonic thermal terms. Each is one reaction of free molecules in the gas, which was listed by rule, and the pair may react faster in another way. Against measurements on small molecules, ωB97M-V missed three of our five marks. Its reaction enthalpies are off by 7 kJ/mol on average (8%) in 27 cases with no transition metal, which passed, and by 20 (24%) in 14 with one, which missed. Its 16 rates of abstraction are off threefold on average, which passed. Its 12 other rates are off twentyfold, and their changes between like cases by 106%, which missed. The worst are its only two of transition metals: Ti(NMe2)4 with NH3 is ten million times too slow, for no known reason, and Fe(CO)4 with H2, which changes spin, 20,000 times too fast. Its 20 activation energies are off by 7 kJ/mol (42%), which missed. In that order CCSD(T), which lacks that Ti case, is off by 6%, 16%, elevenfold, eightfold and 21%. Four more cases have no calculated rate. Nearly all the rates are of silanes and germanes, and none is of Mo, W, Ru, Rh or Ir, nor of an exchange between centres, a silylation, an addition to an oxo or a transfer of O."], "members": [{"member": "SnCl4 + CH3 → SnCl3 + CH3Cl", "ωB97M-V": -8.1, "PW6B95-D3(BJ)": -17.5, "PBE0-D3(BJ)": -11.4, "r²SCAN-D4": 0.0}, {"member": "SnCl4 + GeH3 → SnCl3 + GeH3Cl", "ωB97M-V": -61.2, "PW6B95-D3(BJ)": -71.8, "PBE0-D3(BJ)": -65.7, "r²SCAN-D4": -66.0}, {"member": "SnCl4 + H → SnCl3 + HCl", "ωB97M-V": -84.4, "PW6B95-D3(BJ)": -91.5, "PBE0-D3(BJ)": -83.5, "r²SCAN-D4": -91.1}, {"member": "SnCl4 + SiCl3 → SnCl3 + SiCl4", "ωB97M-V": -117.4, "PW6B95-D3(BJ)": -112.8, "PBE0-D3(BJ)": -107.0, "r²SCAN-D4": -108.2}, {"member": "SnCl4 + SiH3 → SnCl3 + SiH3Cl", "note": "Its own record has doubts.", "ωB97M-V": -114.8, "PW6B95-D3(BJ)": -117.4, "PBE0-D3(BJ)": -107.6, "r²SCAN-D4": -108.4}], "agreement": {"margin": 4.0, "all methods": {"on_each_member's_sign": {"agree": 4, "disagree": 0, "too_close_to_tell": 1}, "on_each_pair's_order": {"agree": 9, "disagree": 0, "too_close_to_tell": 1}}, "PW6B95-D3(BJ) against ωB97M-V": {"on_each_member's_sign": {"agree": 5, "disagree": 0}, "on_each_pair's_order": {"agree": 9, "disagree": 0, "too_close_to_tell": 1}, "mean_difference": -5.02, "mean_absolute_difference_as_percent_of_the_mean_size": 8.9, "mean_absolute_difference_in_changes_between_members_as_percent_of_their_mean_size": 13.7}, "PBE0-D3(BJ) against ωB97M-V": {"on_each_member's_sign": {"agree": 5, "disagree": 0}, "on_each_pair's_order": {"agree": 9, "disagree": 0, "too_close_to_tell": 1}, "mean_difference": 2.14, "mean_absolute_difference_as_percent_of_the_mean_size": 6.8, "mean_absolute_difference_in_changes_between_members_as_percent_of_their_mean_size": 14.8}, "r²SCAN-D4 against ωB97M-V": {"on_each_member's_sign": {"agree": 4, "disagree": 0, "too_close_to_tell": 1}, "on_each_pair's_order": {"agree": 9, "disagree": 0, "too_close_to_tell": 1}, "mean_difference": 2.44, "mean_absolute_difference_as_percent_of_the_mean_size": 9.1, "mean_absolute_difference_in_changes_between_members_as_percent_of_their_mean_size": 16.4}}}, {"quantity": "the enthalpy of the fastest path's highest saddle over the free reactants at 298 K, in kJ/mol", "methods_and_checks": ["Single points in def2-TZVPD in PySCF, on ωB97X-D3(BJ) structures (or in a few cases ωB97X-V's) that the learned potential OrbMol-v2 proposed, with harmonic thermal terms. Each is one reaction of free molecules in the gas, which was listed by rule, and the pair may react faster in another way. Against measurements on small molecules, ωB97M-V missed three of our five marks. Its reaction enthalpies are off by 7 kJ/mol on average (8%) in 27 cases with no transition metal, which passed, and by 20 (24%) in 14 with one, which missed. Its 16 rates of abstraction are off threefold on average, which passed. Its 12 other rates are off twentyfold, and their changes between like cases by 106%, which missed. The worst are its only two of transition metals: Ti(NMe2)4 with NH3 is ten million times too slow, for no known reason, and Fe(CO)4 with H2, which changes spin, 20,000 times too fast. Its 20 activation energies are off by 7 kJ/mol (42%), which missed. In that order CCSD(T), which lacks that Ti case, is off by 6%, 16%, elevenfold, eightfold and 21%. Four more cases have no calculated rate. Nearly all the rates are of silanes and germanes, and none is of Mo, W, Ru, Rh or Ir, nor of an exchange between centres, a silylation, an addition to an oxo or a transfer of O."], "members": [{"member": "SnCl4 + CH3 → SnCl3 + CH3Cl", "ωB97M-V": 50.8, "PW6B95-D3(BJ)": 28.4, "PBE0-D3(BJ)": 28.7, "r²SCAN-D4": 25.6}, {"member": "SnCl4 + GeH3 → SnCl3 + GeH3Cl", "ωB97M-V": 16.8, "PW6B95-D3(BJ)": -6.5, "PBE0-D3(BJ)": -6.9, "r²SCAN-D4": -11.2}, {"member": "SnCl4 + H → SnCl3 + HCl", "ωB97M-V": 32.3, "PW6B95-D3(BJ)": 15.4, "PBE0-D3(BJ)": 12.2, "r²SCAN-D4": -3.2}, {"member": "SnCl4 + SiCl3 → SnCl3 + SiCl4", "ωB97M-V": 12.6, "PW6B95-D3(BJ)": -2.1, "PBE0-D3(BJ)": -4.4, "r²SCAN-D4": -10.0}, {"member": "SnCl4 + SiH3 → SnCl3 + SiH3Cl", "note": "Its own record has doubts.", "ωB97M-V": 3.9, "PW6B95-D3(BJ)": -8.0, "PBE0-D3(BJ)": -6.2, "r²SCAN-D4": -4.6}], "agreement": {"margin": 4.0, "all methods": {"on_each_member's_sign": {"agree": 1, "disagree": 2, "too_close_to_tell": 2}, "on_each_pair's_order": {"agree": 6, "disagree": 3, "too_close_to_tell": 1}}, "PW6B95-D3(BJ) against ωB97M-V": {"on_each_member's_sign": {"agree": 2, "disagree": 1, "too_close_to_tell": 2}, "on_each_pair's_order": {"agree": 8, "disagree": 1, "too_close_to_tell": 1}, "mean_difference": -17.8, "mean_absolute_difference_as_percent_of_the_mean_size": 76.6, "mean_absolute_difference_in_changes_between_members_as_percent_of_their_mean_size": 26.9}, "PBE0-D3(BJ) against ωB97M-V": {"on_each_member's_sign": {"agree": 2, "disagree": 2, "too_close_to_tell": 1}, "on_each_pair's_order": {"agree": 7, "disagree": 0, "too_close_to_tell": 3}, "mean_difference": -18.6, "mean_absolute_difference_as_percent_of_the_mean_size": 79.9, "mean_absolute_difference_in_changes_between_members_as_percent_of_their_mean_size": 28.5}, "r²SCAN-D4 against ωB97M-V": {"on_each_member's_sign": {"agree": 1, "disagree": 2, "too_close_to_tell": 2}, "on_each_pair's_order": {"agree": 6, "disagree": 2, "too_close_to_tell": 2}, "mean_difference": -24.0, "mean_absolute_difference_as_percent_of_the_mean_size": 102.9, "mean_absolute_difference_in_changes_between_members_as_percent_of_their_mean_size": 52.3}}}]}